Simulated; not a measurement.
{"property": "nucleation of a metal on a surface: a small cluster, flat against heaped", "metal": "Ti", "atoms": 5, "substrate": "bare tetragonal W₂N(001), of the β-Mo₂N type", "series": ["Ti clusters on bare tetragonal W₂N(001), of the β-Mo₂N type, by the number of atoms", "Clusters of 5 atoms on bare tetragonal W₂N(001), of the β-Mo₂N type, by the metal", "Clusters of 5 Ti atoms, by the substrate"], "slab": "The slab was cut from the bulk crystal, with 4 atomic layers. The lowest 2 are held at the bulk's places. Its cell has 96 atoms. This ordered crystal is a model of the cubic phase, whose N atoms are disordered. So a structure in which the slab's atoms have moved far can count some of that gain as binding.", "method": "Plane-wave PAW DFT, with a dipole correction, a 3×3 k-mesh and 0.15 eV of Gaussian smearing, from which the energies are extrapolated to none. PBEsol (cutoff 510 eV) chose the structures. r²SCAN+rVV10 (510 eV) and RPBE (510 eV) relaxed those again wherever they give a value, with no wider search. All are on r²SCAN+rVV10's lattice. In the DFT code each final energy had a search for lower electronic states with collinear spins, which doesn't try every magnetic order. There is no spin–orbit, zero-point or thermal term, and no vibrations were calculated. The free atom is in each method's lowest state, which needn't be the real atom's.", "search": "The learned potentials PET-MAD-S v1.6.0 and PET-OMat-S v1.0.0 (with D3) and a third one relaxed 470 random, grown and altered starts, and any that split or came within 4.3 Å of its periodic image was dropped. PBEsol at 450 eV on a 2×2 k-mesh shifted off Γ began to relax 19 of their low structures, and went on with 8, of which 5 had the full settings. A potential also chose some of the relaxations' steps, but every structure here ends on DFT's own forces (at most 0.06 eV/Å, or 0.08 in the other relaxed methods).", "definitions": "A cluster is heaped if an atom sits on top of others, or stands over 1.2 Å above one and clearly further from the slab, so an upright one counts. Any other is called flat, and can be tilted, puckered or even three-dimensional. Either may be a saddle. One under which a bond of the slab has parted counts apart, as reacted. Reactions, alloying and defects weren't searched for. But for their difference, the energies are of the lower of flat and heaped, and a positive binding is a gain.", "known_errors": "This method missed our own marks against measurements. In r²SCAN+rVV10, dimers' binding on metals had a median error of 47% (0.09 eV; always guessing the measured median gives 34%), too strong in 6 of 14, with the right sign in 10 of 11 changes over 0.1 eV. Lone atoms' binding, nearly all on metals, had a median error of 26% (0.53 eV; always guessing the measured median gives 15%), too strong in 21 of 26, with the right sign in 48 of 62 changes over 0.1 eV. Whether the flat cluster of six is the lower gave the observed wetting in 50 of 59 pairs, and wrongly said 'wets' in 9 and 'does not wet' in 0, while guessing that metals alone are wetted gets 50. No nitride, silica or passivated face was among these. A search of twice the effort from another seed, on 25 random pairs of this sort, ended over 0.1 eV lower for 8 of 129 structures and as much higher for 1 (by at most 1.2 eV, or 11% of that one's binding against free atoms). It found 6 forms that the first hadn't, and missed 3. With a denser mesh (and a metal one layer thicker) or a wider sheet, the binding per atom of 12 clusters of four against free atoms moved by at most 0.09 eV (2%). Heaped less flat moved by at most 0.11 eV (10% of its mean size), but for one case whose new search missed the lowest heap, by 2.0 eV.", "doubts": ["Some of these results are doubtful; see the notes after them."], "energies_eV": {"heaped less flat, for the whole cluster (positive if flat is lower)": {"PBEsol": 0.86, "r²SCAN+rVV10": 1.16, "RPBE": 0.84}, "binding per atom, against lone adatoms": {"PBEsol": 0.48, "r²SCAN+rVV10": 0.42, "RPBE": 0.44}, "binding of the last atom, against a lone adatom": {"PBEsol": 0.38, "r²SCAN+rVV10": 0.38, "RPBE": 0.31}, "energy per atom over the bulk metal": {"PBEsol": -0.14, "r²SCAN+rVV10": -0.29, "RPBE": 0.0}, "binding per atom, against free atoms": {"PBEsol": 5.96, "r²SCAN+rVV10": 5.16, "RPBE": 4.81}, "binding against two clusters, of 3 and 2 atoms": {"PBEsol": 1.21, "r²SCAN+rVV10": 1.35, "RPBE": 1.41}}, "agreement_on_the_sign": {"heaped less flat, for the whole cluster (positive if flat is lower)": "all 3 methods agree", "binding per atom, against lone adatoms": "all 3 methods agree"}, "reacted_over_the_lowest_intact_in_PBEsol_eV": -0.66, "structures_in_PBEsol": {"surface_cell_ang": [[12.1, 0.0], [0.0, 12.1]], "flat": {"shape": "planar", "raised_atoms": 0, "distances_between_neighbours_ang": [2.68, 2.69, 2.8, 2.88, 3.21, 3.27], "each_atom's_nearest_in_the_slab_ang": ["W 2.57, W 2.64, W 2.79", "N 1.92", "N 1.96", "W 2.51, W 2.83", "N 1.92"], "heights_over_the_clean_slab's_highest_atom_but_H_ang": [1.51, 1.55, 1.56, 1.65, 1.57], "largest_move_of_a_slab_atom_but_H_ang": 0.41, "bader_charge_e": 3.56, "atoms'_Hirshfeld_moments_muB": [0.0, 0.0, 0.0, 0.0, 0.0], "moment_of_the_cell_muB": 0.0, "work_function_eV": 3.38, "binding_within_the_cluster_lifted_off_and_frozen_eV": 9.64, "binding_of_that_frozen_cluster_to_the_slab_eV": 20.17, "distance_to_its_periodic_image_ang": 6.0, "atoms_from_its_middle_ang": ["Ti -0.35 -0.87 -0.06", "Ti 2.51 -1.25 -0.02", "Ti -0.63 1.91 -0.01", "Ti 2.01 1.39 0.08", "Ti -3.54 -1.18 0.01"], "nearest_slab_atoms_ang": ["N -3.61 -1.24 -1.91", "N 2.49 -1.24 -1.95", "N -0.57 1.88 -1.97", "W 0.97 0.30 -1.93", "W -2.05 0.33 -1.68", "W -2.07 -2.70 -1.81", "W 0.81 -2.77 -1.75", "W 3.98 -2.75 -1.89", "W -2.09 3.38 -1.91", "W 1.08 3.35 -1.73", "W -5.10 0.28 -1.86", "W 4.04 0.42 -1.74", "W -5.22 -2.79 -1.78", "W 3.96 3.31 -1.84"]}, "heaped": {"shape": "three-dimensional", "raised_atoms": 1, "distances_between_neighbours_ang": [2.41, 2.41, 2.48, 2.48, 3.11, 3.11, 3.11, 3.11], "each_atom's_nearest_in_the_slab_ang": ["N 1.94", "W 2.72, W 2.72, W 2.73, W 2.76", "W 2.72, W 2.72, W 2.73, W 2.76", "N 1.94", "W 2.82"], "heights_over_the_clean_slab's_highest_atom_but_H_ang": [1.6, 1.49, 1.49, 1.6, 2.61], "largest_move_of_a_slab_atom_but_H_ang": 0.34, "bader_charge_e": 2.8, "atoms'_Hirshfeld_moments_muB": [0.0, 0.0, 0.0, 0.0, 0.0], "moment_of_the_cell_muB": 0.0, "work_function_eV": 3.62, "binding_within_the_cluster_lifted_off_and_frozen_eV": 12.6, "binding_of_that_frozen_cluster_to_the_slab_eV": 16.35, "distance_to_its_periodic_image_ang": 9.0, "atoms_from_its_middle_ang": ["Ti 1.60 -1.60 -0.16", "Ti -1.51 -1.51 -0.27", "Ti 1.51 1.51 -0.27", "Ti -1.60 1.60 -0.16", "Ti 0.00 0.00 0.85"], "nearest_slab_atoms_ang": ["N -1.53 1.53 -2.10", "N 1.53 -1.53 -2.10", "W -0.08 -3.11 -1.95", "W 0.08 3.11 -1.95", "W -3.11 -0.08 -1.95", "W 3.11 0.08 -1.95", "W 0.00 0.00 -1.97", "W 3.02 3.02 -2.02", "W -3.02 -3.02 -2.02", "W 3.04 -3.04 -2.08", "W -3.04 3.04 -2.08"]}, "reacted": {"shape": "planar", "distances_between_neighbours_ang": [2.59, 2.68, 2.83, 2.83, 2.97, 2.97], "each_atom's_nearest_in_the_slab_ang": ["N 2.04", "N 2.04", "N 2.00", "N 2.00", "N 1.92"], "heights_over_the_clean_slab's_highest_atom_but_H_ang": [1.62, 1.62, 1.78, 1.78, 1.54], "slab_bonds_parted": {"N–W": 5}, "largest_move_of_a_slab_atom_but_H_ang": 2.29, "bader_charge_e": 4.44, "atoms'_Hirshfeld_moments_muB": [0.0, 0.0, 0.0, 0.0, 0.0], "moment_of_the_cell_muB": 0.0, "work_function_eV": 3.4, "distance_to_its_periodic_image_ang": 7.9, "atoms_from_its_middle_ang": ["Ti 1.37 0.52 -0.05", "Ti -0.52 -1.37 -0.05", "Ti -2.49 0.66 0.11", "Ti -0.66 2.49 0.11", "Ti 2.30 -2.30 -0.13"], "nearest_slab_atoms_ang": ["N 2.30 -2.30 -2.05", "N -0.56 0.56 0.61", "W 0.80 -0.80 -2.13", "W -2.33 -0.91 -1.87", "W 0.91 2.33 -1.87", "W -2.20 2.20 -1.97", "W 3.87 -0.68 -1.85", "W 0.68 -3.87 -1.85", "W 3.82 -3.82 -1.99"]}}, "lone_adatom": {"binding_against_the_free_atom_eV": {"PBEsol": 5.48, "r²SCAN+rVV10": 4.74, "RPBE": 4.37}, "in_PBEsol": {"each_atom's_nearest_in_the_slab_ang": ["N 1.89"], "heights_over_the_clean_slab's_highest_atom_but_H_ang": [1.51], "largest_move_of_a_slab_atom_but_H_ang": 0.38, "bader_charge_e": 0.86, "atoms'_Hirshfeld_moments_muB": [0.0], "moment_of_the_cell_muB": 0.0, "work_function_eV": 3.62}}, "free_atom's_unpaired_electrons": {"PBEsol": 4.0, "r²SCAN+rVV10": 4.0, "RPBE": 3.7}, "bulk_metal_cohesive_energy_eV": {"PBEsol": 5.82, "r²SCAN+rVV10": 4.88, "RPBE": 4.81}, "clean_slab_in_PBEsol": {"work_function_eV": 4.0}, "other_runs": "Those of the lone adatom, the clean slab and the other references are in this pair's record of two atoms, and each smaller cluster's in its own.", "notes_on_the_results": {"doubts": ["The lone adatom is only metastable. A separate search found one that stretches or opens a bond of the surface, and is more strongly bound by 1.17 eV in RPBE (21% of its binding).", "With 5 Ti a learned potential gave a lower structure that came too near its periodic image, such as an endless chain, so a larger cell may hold a lower and longer shape.", "With 2, 3, 4 and 5 Ti a reacted structure lies lower in PBEsol, so the intact ones that the energies use are only metastable.", "The clean slab is magnetic in r²SCAN+rVV10, which may be an artefact, and the energies there include whatever of that magnetism the metal quenches."]}, "run_times": ["relaxations with a learned potential, and not DFT, 5 runs (101 atoms): 1 to 25 s each on one shared H100.", "search for a cluster's structures on the learned potential PET-MAD-S v1.6.0 (101 atoms): 472 s on 8 vCPUs (Intel Xeon).", "search for a cluster's structures on the learned potential PET-OMat-S v1.0.0 (101 atoms): 424 s on 8 vCPUs (Intel Xeon).", "PBEsol points of a first look at a cluster, in the DFT code, 5 runs (101 atoms): 152 to 695 s each on 16 vCPUs (AMD EPYC, Intel Xeon).", "PBEsol points of a first look at a cluster (first steps chosen on PET-MAD-S v1.6.0, corrected to them), in the DFT code, 6 runs (101 atoms): 189 to 335 s each on 16 vCPUs (AMD EPYC, Intel Xeon).", "PBEsol points of a first look at a cluster (first steps chosen on PET-OMat-S v1.0.0, corrected to them), in the DFT code, 8 runs (101 atoms): 193 to 651 s each on 16 vCPUs (AMD EPYC, Intel Xeon, Intel Xeon Platinum 8375C).", "PBEsol points that relax a cluster (first steps chosen on PET-OMat-S v1.0.0, corrected to them), in the DFT code (101 atoms): 484 s on 16 vCPUs (AMD EPYC).", "PBEsol points that relax a cluster (first steps chosen on PET-MAD-S v1.6.0, corrected to them), in the DFT code, 2 runs (101 atoms): 408 to 414 s each on 8 vCPUs (Intel Xeon).", "PBEsol points that relax a cluster, in the DFT code, 3 runs (101 atoms): 359 to 466 s each on 8 vCPUs (Intel Xeon).", "PBEsol points that relax a cluster (first steps chosen on PET-OMat-S v1.0.0, corrected to them), in the DFT code, 2 runs (101 atoms): 113 to 206 s each on 8 vCPUs (Intel Xeon).", "PBEsol points that relax a cluster, with the search for lower states, in the DFT code (101 atoms): 554 s on 32 vCPUs (AMD EPYC).", "PBEsol points that relax a cluster, with the search for lower states (first steps chosen on PET-MAD-S v1.6.0, corrected to them), in the DFT code, 2 runs (101 atoms): 777 to 791 s each on 32 vCPUs (AMD EPYC 9755, Intel Xeon).", "PBEsol points that relax a cluster, with the search for lower states (first steps chosen on PET-OMat-S v1.0.0, corrected to them), in the DFT code, 2 runs (101 atoms): 740 to 1,772 s each on 32 vCPUs (Intel Xeon).", "r²SCAN+rVV10 points that relax a cluster, with the search for lower states, in the DFT code (101 atoms): 2,219 s on 32 vCPUs (AMD EPYC).", "RPBE points that relax a cluster, with the search for lower states, in the DFT code (101 atoms): 810 s on 32 vCPUs (AMD EPYC).", "PBEsol single points of a cluster lifted off its slab, with the search for lower states, in the DFT code, 2 runs (5 atoms): 150 to 179 s each on 8 vCPUs (Intel Xeon).", "r²SCAN+rVV10 points that relax a cluster, with the search for lower states (first steps chosen on PET-MAD-S v1.6.0, corrected to them), in the DFT code (101 atoms): 5,108 s on 32 vCPUs (Intel Xeon).", "RPBE points that relax a cluster, with the search for lower states (first steps chosen on PET-MAD-S v1.6.0, corrected to them), in the DFT code (101 atoms): 1,279 s on 32 vCPUs (AMD EPYC)."]}